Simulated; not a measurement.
{"subject": "Diffusion of N along the Σ3 (112)[1-10] symmetric tilt boundary of Ta (bcc)", "series": ["Solutes and the host's own atoms diffusing along the Σ3 (112)[1-10] symmetric tilt boundary of Ta (bcc), in which the moving element changes", "Diffusion of N along grain boundaries of Ta (bcc), in which the boundary changes", "Diffusion of N along the Σ3 (112)[1-10] symmetric tilt boundary of metals, in which the host changes"], "method": "Plane-wave PAW r²SCAN, at a cutoff of 510 eV, with no spin–orbit coupling, zero-point energy, tunnelling or entropy. The periodic cell has 108 sites and one defect, 9.3 Å from its images. Its size is fixed, as are the atoms at its second boundary, 12.2 Å away. The perfect crystal's cell has 128 sites, and meshes that are about as dense. A learned potential proposed the defect's forms and the hops between them, some of several atoms at once, within about 4.5 Å of the boundary. An optimiser of ours then relaxed on r²SCAN's forces the forms that might be lowest, and the forms and saddles of the lowest routes, aiming at 0.03 eV/Å, on 5 k-points and with a Gaussian smearing of 0.25 eV. Those runs had no spin. Hops in which atoms pass from site to site in a ring round the cell were left out. Each relaxed hop was traced from end to end, in steps that move no atom by more than about 1 Å, so a short one may have no points but its ends and its top. No frequencies were calculated. Each energy is a single point on 30 k-points, with a search for lower electronic states, extrapolated from a smearing of 0.15 eV. There the program solves a few k-points and interpolates to the rest, and the search's trials take a coarser mesh. The other methods are such single points on r²SCAN's deciding structures, on 30 k-points, scaled to their own volume of Ta: PBEsol (480 eV, lengths × 0.9924) and RPBE (480 eV, lengths × 1.0104). Lengths, charges and moments are r²SCAN's. A route is a chain of hops that carries N on without end, at least partly along the named direction, and its migration barrier is its highest point over that defect's lowest form. Each activation energy counts from the lowest state in its own cell, so where the boundary binds the mover it can have a higher one than the crystal and still carry more. An activation energy adds the cost of forming that defect from the lowest state of N in the same cell, with the host's atoms taken from or given to the perfect crystal. N was made to travel only as an interstitial.", "known_errors": "In random cases without a gap, a second search, twice as hard and on another potential, changed the easiest direction's value by 0.03 eV on average (2% of the mean value), and by over 0.1 eV in 4 of 32, and the other direction's by 0.02 eV on average (1% of the mean value), and by over 0.1 eV in 3 of 32. In tests, mostly of metals' grain boundaries, a new search in a cell of about twice the area changed the easiest direction's value by 0.15 eV on average (8% of the mean value), and by over 0.1 eV in 7 of 12, and the other direction's by 0.13 eV on average (6% of the mean value), and by over 0.1 eV in 3 of 11. One ordered boundary or interface at 0 K isn't a real one, which is more disordered and has many routes.", "lab_check": "This sort missed its lab check, of activation energies in metals. Differences between guests in one metal were off by 0.41 eV, or 148% of their measured size. Differences between metals' self-diffusion were off by 0.50 eV, or 54% of their measured size. Most guests' measurements are of the triple product, which includes segregation, and were compared with the route's top over the guest in the perfect crystal. The median of three of our higher-energy boundaries stood for a polycrystal. Each was taken in its easiest direction, though a real polycrystal needs the harder ones too.", "clean_boundary": {"method": "r²SCAN", "crystal": "bcc", "sigma": 3, "disorientation_deg": 60.0, "energy_J_m2": 0.256, "excess_volume_A": 0.04, "work_of_separation_J_m2": 5.55, "roomiest_hole_radius_A": 1.9, "roomiest_hole_radius_in_the_bulk_A": 1.85, "repeat_in_coincidence_cells": 1, "found_by": "A search of 3,547 trials on interatomic potentials, ranked by the learned PET-MAD, varied the grains' slide, the boundary's number of atoms and its repeat, at the crystal's composition. r²SCAN relaxed the lowest candidates, and this is the lowest of those that ended soundly, or the simplest that ties with it."}, "in_the_perfect_crystal": [{"defect": "N on a site", "searched": {"PET-MAD": {"starts": 5, "forms": 1}, "r²SCAN": {"forms": 1}}, "forms": [{"form": "A", "N": {"neighbours_A": {"Ta": [2.11, 2.12, 2.12, 2.12, 2.12]}, "next_atom_beyond_those_A": 3.71, "Voronoi_volume_A3": 13.1, "from_the_nearest_Ta_site_A": 1.59, "Bader_charge_e": -1.74}, "over_the_lowest_form_eV": {"r²SCAN": 0.0}}], "lowest_form_over_the_lowest_state_of_N_here_eV": {"r²SCAN": 2.77, "PBEsol": 2.74, "RPBE": 2.51}}, {"defect": "N as an interstitial", "searched": {"PET-MAD": {"starts": 18, "forms": 1, "paths": 9}, "r²SCAN": {"forms": 1, "paths": 1}}, "forms": [{"form": "A", "N": {"neighbours_A": {"Ta": [2.02, 2.02, 2.22, 2.23, 2.23, 2.23]}, "next_atom_beyond_those_A": 3.7, "Voronoi_volume_A3": 10.0, "Bader_charge_e": -1.84}, "over_the_lowest_form_eV": {"r²SCAN": 0.0}}], "lowest_form_over_the_lowest_state_of_N_here_eV": {"r²SCAN": 0.0, "PBEsol": 0.0, "RPBE": 0.0}, "main_hops": [{"hop": 1, "between_forms": ["A", "A"], "atoms_that_move_A": [["N", 1.65]], "N_at_the_top": {"neighbours_A": {"Ta": [2.01, 2.01, 2.01, 2.01]}, "next_atom_beyond_those_A": 3.04, "Voronoi_volume_A3": 11.3, "Bader_charge_e": -1.7}, "top_over_its_two_ends_eV": {"r²SCAN": [1.55, 1.55]}, "top_over_the_lowest_form_eV": {"r²SCAN": 1.55}}], "lowest_route_in_any_direction": {"hops_in_a_repeat": 2, "repeat_A": 3.3, "highest_hop": 1, "migration_barrier_eV": {"r²SCAN": 1.55, "PBEsol": 1.55, "RPBE": 1.39}}}], "at_the_boundary": [{"defect": "N on a site", "searched": {"PET-MAD": {"starts": 15, "forms": 4}, "r²SCAN": {"forms": 2}}, "forms": [{"form": "A", "N": {"height_A": 2.68, "neighbours_A": {"Ta": [2.1, 2.11, 2.13, 2.13, 2.13]}, "next_atom_beyond_those_A": 3.66, "Voronoi_volume_A3": 13.2, "from_the_nearest_Ta_site_A": 1.52, "Bader_charge_e": -1.74}, "over_the_lowest_form_eV": {"r²SCAN": 0.0}}], "lowest_form_over_the_lowest_state_of_N_here_eV": {"r²SCAN": 2.91, "PBEsol": 2.9, "RPBE": 2.64}}, {"defect": "N as an interstitial", "searched": {"PET-MAD": {"starts": 56, "forms": 11, "paths": 297}, "r²SCAN": {"forms": 7, "paths": 6, "further_tops_looked_at": 17}}, "forms": [{"form": "A", "N": {"height_A": 0.67, "neighbours_A": {"Ta": [2.05, 2.07, 2.14, 2.17, 2.25, 2.26]}, "next_atom_beyond_those_A": 3.56, "Voronoi_volume_A3": 10.0, "Bader_charge_e": -1.84}, "over_the_lowest_form_eV": {"r²SCAN": 0.0}}, {"form": "B", "N": {"height_A": 1.34, "neighbours_A": {"Ta": [2.03, 2.04, 2.19, 2.23, 2.24, 2.24]}, "next_atom_beyond_those_A": 3.51, "Voronoi_volume_A3": 10.1, "Bader_charge_e": -1.83}, "over_the_lowest_form_eV": {"r²SCAN": 0.28}}, {"form": "C", "N": {"height_A": 4.73, "neighbours_A": {"Ta": [2.02, 2.02, 2.22, 2.22, 2.24, 2.24]}, "next_atom_beyond_those_A": 3.67, "Voronoi_volume_A3": 10.0, "Bader_charge_e": -1.84}, "over_the_lowest_form_eV": {"r²SCAN": 0.41}}, {"form": "D", "N": {"height_A": 2.7, "neighbours_A": {"Ta": [2.02, 2.03, 2.21, 2.23, 2.23, 2.24]}, "next_atom_beyond_those_A": 3.64, "Voronoi_volume_A3": 10.0, "Bader_charge_e": -1.83}, "over_the_lowest_form_eV": {"r²SCAN": 0.48}}, {"form": "E", "N": {"height_A": 4.07, "neighbours_A": {"Ta": [2.01, 2.02, 2.22, 2.22, 2.24, 2.24]}, "next_atom_beyond_those_A": 3.67, "Voronoi_volume_A3": 10.0, "Bader_charge_e": -1.83}, "over_the_lowest_form_eV": {"r²SCAN": 0.52}}, {"form": "F", "N": {"height_A": 2.04, "neighbours_A": {"Ta": [2.02, 2.03, 2.18, 2.21, 2.24, 2.25]}, "next_atom_beyond_those_A": 3.67, "Voronoi_volume_A3": 10.0, "Bader_charge_e": -1.85}, "over_the_lowest_form_eV": {"r²SCAN": 0.93}}], "lowest_form_over_the_lowest_state_of_N_here_eV": {"r²SCAN": 0.0, "PBEsol": 0.0, "RPBE": 0.0}, "main_hops": [{"hop": 1, "between_forms": ["A", "B"], "atoms_that_move_A": [["N", 1.61]], "N_at_the_top": {"height_A": 0.9, "neighbours_A": {"Ta": [2.03, 2.07, 2.07, 2.14]}, "next_atom_beyond_those_A": 2.64, "Voronoi_volume_A3": 11.2, "Bader_charge_e": -1.7}, "top_over_its_two_ends_eV": {"r²SCAN": [1.58, 1.29]}, "top_over_the_lowest_form_eV": {"r²SCAN": 1.58}}, {"hop": 2, "between_forms": ["D", "B"], "atoms_that_move_A": [["N", 1.69]], "N_at_the_top": {"height_A": 2.07, "neighbours_A": {"Ta": [2.0, 2.02, 2.04, 2.05]}, "next_atom_beyond_those_A": 2.88, "Voronoi_volume_A3": 11.3, "Bader_charge_e": -1.69}, "top_over_its_two_ends_eV": {"r²SCAN": [1.49, 1.69]}, "top_over_the_lowest_form_eV": {"r²SCAN": 1.97}}, {"hop": 3, "between_forms": ["C", "E"], "atoms_that_move_A": [["N", 2.29]], "N_at_the_top": {"height_A": 4.72, "neighbours_A": {"Ta": [2.01, 2.01, 2.01, 2.02]}, "next_atom_beyond_those_A": 3.01, "Voronoi_volume_A3": 11.2, "Bader_charge_e": -1.7}, "top_over_its_two_ends_eV": {"r²SCAN": [1.57, 1.46]}, "top_over_the_lowest_form_eV": {"r²SCAN": 1.99}}, {"hop": 4, "between_forms": ["E", "C"], "atoms_that_move_A": [["N", 1.66]], "N_at_the_top": {"height_A": 4.39, "neighbours_A": {"Ta": [2.01, 2.01, 2.02, 2.02]}, "next_atom_beyond_those_A": 2.99, "Voronoi_volume_A3": 11.2, "Bader_charge_e": -1.7}, "top_over_its_two_ends_eV": {"r²SCAN": [1.47, 1.57]}, "top_over_the_lowest_form_eV": {"r²SCAN": 1.99}}, {"hop": 5, "between_forms": ["F", "D"], "atoms_that_move_A": [["N", 1.45], ["Ta", 0.86]], "N_at_the_top": {"height_A": 2.38, "neighbours_A": {"Ta": [1.98, 1.99, 2.02, 2.03]}, "next_atom_beyond_those_A": 2.98, "Voronoi_volume_A3": 11.2, "Bader_charge_e": -1.69}, "top_over_its_two_ends_eV": {"r²SCAN": [1.08, 1.53]}, "top_over_the_lowest_form_eV": {"r²SCAN": 2.01}}], "lowest_route_along_[1-10]": {"hops_in_a_repeat": 6, "repeat_A": {"[1-10]": 4.67, "[11-1]": 0.0}, "highest_hop": 5, "migration_barrier_eV": {"r²SCAN": 2.01, "PBEsol": 2.06, "RPBE": 1.84}}, "lowest_route_along_[11-1]": {"hops_in_a_repeat": 2, "repeat_A": {"[1-10]": 0.0, "[11-1]": 2.86}, "highest_hop": 4, "migration_barrier_eV": {"r²SCAN": 1.99, "PBEsol": 2.04, "RPBE": 1.82}}}], "result": {"in the perfect crystal": {"carried_in_r²SCAN_by": "N as an interstitial", "activation_energy_eV": {"r²SCAN": 1.55, "PBEsol": 1.55, "RPBE": 1.39}}, "along [1-10]": {"carried_in_r²SCAN_by": "N as an interstitial", "activation_energy_eV": {"r²SCAN": 2.01, "PBEsol": 2.06, "RPBE": 1.84}}, "along [11-1]": {"carried_in_r²SCAN_by": "N as an interstitial", "activation_energy_eV": {"r²SCAN": 1.99, "PBEsol": 2.04, "RPBE": 1.82}}, "segregation_energy_eV_negative_if_bound": {"r²SCAN": -0.39, "PBEsol": -0.42, "RPBE": -0.38}, "easiest_top_over_the_lowest_state_in_the_perfect_crystal_eV": {"r²SCAN": 1.6, "PBEsol": 1.62, "RPBE": 1.44}, "easiest_direction_less_the_perfect_crystal_eV": {"r²SCAN": 0.44, "PBEsol": 0.49, "RPBE": 0.43}, "agreement": "The methods agree on the sign. In r²SCAN, PBEsol and RPBE the activation energy is higher along the boundary. They span 0.06 eV, or 12% of the largest.", "with_the_segregation_energy_counted": {"about": "That difference plus the segregation energy is the change in the activation energy of the flux of N, while it's dilute and in equilibrium with the perfect crystal. A strongly bound one soon fills its sites, and then gains less.", "easiest_direction_less_the_perfect_crystal_eV": {"r²SCAN": 0.06, "PBEsol": 0.07, "RPBE": 0.05}, "agreement": "In r²SCAN and PBEsol that flux has a higher activation energy along the boundary. In RPBE the difference is within 0.05 eV of zero. They span 0.02 eV, or 29% of the largest."}, "log10_rates": {"about": "The common logarithm of (kT/h) exp(−E/kT), per second, with that activation energy as E. The prefactor is assumed, and entropies and correlation are left out, so it may be off by a few powers of ten.", "at_100_C": {"easiest direction": {"r²SCAN": -14.0, "PBEsol": -14.7, "RPBE": -11.7, "spread": 3.0}, "perfect crystal": {"r²SCAN": -8.0, "PBEsol": -8.0, "RPBE": -5.9, "spread": 2.1}}, "at_400_C": {"easiest direction": {"r²SCAN": -1.8, "PBEsol": -2.1, "RPBE": -0.5, "spread": 1.6}, "perfect crystal": {"r²SCAN": 1.5, "PBEsol": 1.5, "RPBE": 2.7, "spread": 1.2}}}}, "structures": {"of": "N as an interstitial, at the boundary, relaxed in r²SCAN", "cell_A": [[9.3474, 0.0, 0.0], [4.6737, 8.5862, 0.0], [0.0, 0.0, 24.359]], "boundary_at_z_A": 12.18, "symbols": "Ta Ta Ta Ta Ta Ta Ta Ta Ta Ta Ta Ta Ta Ta Ta Ta Ta Ta Ta Ta Ta Ta Ta Ta Ta Ta Ta Ta Ta Ta Ta Ta Ta Ta Ta Ta Ta Ta Ta Ta Ta Ta Ta Ta Ta Ta Ta Ta Ta Ta Ta Ta Ta Ta Ta Ta Ta Ta Ta Ta Ta Ta Ta Ta Ta Ta Ta Ta Ta Ta Ta Ta Ta Ta Ta Ta Ta Ta Ta Ta Ta Ta Ta Ta Ta Ta Ta Ta Ta Ta Ta Ta Ta Ta Ta Ta Ta Ta Ta Ta Ta Ta Ta Ta Ta Ta Ta Ta N", "lowest_form_A": [[1.17, 1.59, 0.67], [3.5, 0.16, 23.69], [5.84, 1.59, 0.67], [8.18, 0.16, 23.69], [5.84, 4.45, 0.67], [8.18, 3.02, 23.69], [5.84, 7.32, 0.67], [8.18, 5.88, 23.69], [10.52, 4.45, 0.67], [12.85, 3.02, 23.69], [10.52, 7.32, 0.67], [12.85, 5.88, 23.69], [3.5, 0.75, 2.07], [1.16, 2.67, 3.37], [3.51, 1.72, 4.71], [1.17, 0.77, 6.08], [3.51, 2.68, 7.36], [1.18, 1.73, 8.76], [3.51, 0.86, 10.14], [1.26, 2.71, 11.49], [3.51, 1.18, 13.04], [1.15, 2.1, 14.28], [3.51, 0.17, 15.66], [1.16, 1.17, 16.95], [3.51, 2.13, 18.29], [1.17, 0.23, 19.64], [3.5, 1.2, 20.98], [1.17, 2.16, 22.29], [8.18, 0.75, 2.07], [5.85, 2.67, 3.37], [8.18, 1.72, 4.73], [5.85, 0.77, 6.08], [8.18, 2.68, 7.43], [5.85, 1.73, 8.76], [8.19, 0.79, 10.11], [5.76, 2.71, 11.49], [8.18, 1.28, 12.85], [5.87, 2.1, 14.28], [8.19, 0.2, 15.58], [5.86, 1.17, 16.95], [8.18, 2.13, 18.29], [5.84, 0.23, 19.64], [8.18, 1.2, 20.98], [5.84, 2.16, 22.29], [8.18, 3.62, 2.06], [5.84, 5.54, 3.38], [8.18, 4.58, 4.72], [5.86, 3.64, 6.06], [8.19, 5.55, 7.43], [5.89, 4.61, 8.76], [8.19, 3.62, 10.1], [5.85, 5.6, 11.5], [8.18, 4.1, 12.84], [5.85, 4.96, 14.25], [8.19, 3.06, 15.58], [5.85, 4.03, 16.92], [8.18, 4.99, 18.28], [5.85, 3.09, 19.63], [8.18, 4.07, 20.98], [5.84, 5.02, 22.28], [8.18, 6.48, 2.07], [5.84, 8.4, 3.38], [8.18, 7.44, 4.73], [5.86, 6.51, 6.08], [8.18, 8.41, 7.42], [5.87, 7.46, 8.79], [8.19, 6.49, 10.11], [5.86, 8.44, 11.52], [8.18, 6.92, 12.88], [5.87, 7.83, 14.28], [8.19, 5.9, 15.58], [5.84, 6.89, 16.93], [8.18, 7.85, 18.3], [5.84, 5.95, 19.63], [8.18, 6.92, 20.98], [5.84, 7.88, 22.29], [12.85, 3.61, 2.07], [10.52, 5.54, 3.38], [12.86, 4.58, 4.72], [10.51, 3.64, 6.06], [12.86, 5.55, 7.42], [10.48, 4.61, 8.76], [12.86, 3.82, 9.88], [10.52, 5.6, 11.5], [12.86, 4.19, 12.89], [10.52, 4.96, 14.25], [12.86, 3.07, 15.57], [10.52, 4.03, 16.92], [12.86, 4.99, 18.27], [10.52, 3.09, 19.63], [12.85, 4.06, 20.98], [10.52, 5.02, 22.29], [12.85, 6.48, 2.07], [10.52, 8.4, 3.38], [12.86, 7.44, 4.74], [10.51, 6.51, 6.08], [12.86, 8.41, 7.45], [10.5, 7.46, 8.79], [12.86, 6.57, 10.1], [10.51, 8.44, 11.52], [12.86, 7.05, 12.87], [10.5, 7.83, 14.28], [12.86, 5.93, 15.56], [10.53, 6.89, 16.93], [12.86, 7.85, 18.29], [10.52, 5.95, 19.63], [12.85, 6.92, 20.98], [10.52, 7.88, 22.29], [3.51, 2.54, 11.51]], "top_of_the_easiest_route_A": [[1.17, 1.59, 0.67], [3.5, 0.16, 23.69], [5.84, 1.59, 0.67], [8.18, 0.16, 23.69], [5.84, 4.45, 0.67], [8.18, 3.02, 23.69], [5.84, 7.32, 0.67], [8.18, 5.88, 23.69], [10.52, 4.45, 0.67], [12.85, 3.02, 23.69], [10.52, 7.32, 0.67], [12.85, 5.88, 23.69], [3.5, 0.74, 2.07], [1.16, 2.65, 3.38], [3.5, 1.69, 4.72], [1.16, 0.73, 6.07], [3.49, 2.64, 7.41], [1.16, 1.67, 8.76], [3.49, 0.73, 10.06], [1.15, 2.74, 11.48], [3.49, 1.3, 12.81], [1.17, 2.13, 14.19], [3.54, 0.22, 15.53], [1.31, 1.14, 16.96], [3.55, 2.18, 18.29], [1.19, 0.25, 19.64], [3.52, 1.22, 20.98], [1.18, 2.17, 22.3], [8.18, 0.74, 2.07], [5.84, 2.65, 3.38], [8.17, 1.69, 4.72], [5.83, 0.73, 6.07], [8.17, 2.64, 7.42], [5.83, 1.67, 8.76], [8.16, 0.73, 10.06], [5.82, 2.74, 11.46], [8.16, 1.28, 12.8], [5.81, 2.14, 14.21], [8.15, 0.13, 15.44], [5.8, 1.21, 16.91], [8.15, 2.25, 18.41], [5.87, 0.28, 19.62], [8.19, 1.22, 21.03], [5.84, 2.17, 22.3], [8.18, 3.6, 2.07], [5.84, 5.52, 3.37], [8.17, 4.55, 4.72], [5.83, 3.59, 6.07], [8.17, 5.5, 7.42], [5.83, 4.54, 8.76], [8.16, 3.59, 10.05], [5.82, 5.6, 11.47], [8.15, 4.18, 12.75], [5.83, 5.0, 14.22], [8.08, 3.22, 15.45], [5.82, 4.08, 16.9], [8.18, 5.06, 18.27], [5.8, 3.15, 19.66], [8.18, 4.09, 20.98], [5.85, 5.04, 22.29], [8.18, 6.46, 2.07], [5.84, 8.38, 3.38], [8.17, 7.41, 4.72], [5.83, 6.46, 6.07], [8.17, 8.36, 7.42], [5.83, 7.4, 8.76], [8.16, 6.45, 10.07], [5.83, 8.46, 11.47], [8.16, 7.03, 12.8], [5.84, 7.86, 14.21], [8.18, 6.01, 15.55], [5.85, 6.92, 16.91], [8.2, 7.9, 18.27], [5.85, 6.0, 19.63], [8.19, 6.95, 20.98], [5.85, 7.9, 22.28], [12.85, 3.6, 2.07], [10.51, 5.52, 3.37], [12.84, 4.55, 4.72], [10.51, 3.59, 6.07], [12.84, 5.5, 7.42], [10.51, 4.54, 8.76], [12.84, 3.59, 10.07], [10.5, 5.6, 11.48], [12.82, 4.16, 12.82], [10.48, 4.98, 14.23], [12.83, 3.08, 15.55], [10.53, 4.12, 16.93], [12.85, 5.04, 18.27], [10.53, 3.14, 19.64], [12.85, 4.09, 20.98], [10.52, 5.04, 22.28], [12.85, 6.46, 2.07], [10.51, 8.38, 3.37], [12.84, 7.42, 4.72], [10.51, 6.46, 6.07], [12.84, 8.36, 7.42], [10.5, 7.4, 8.76], [12.84, 6.45, 10.07], [10.49, 8.47, 11.46], [12.83, 7.02, 12.82], [10.47, 7.84, 14.19], [12.84, 5.9, 15.54], [10.54, 6.94, 16.89], [12.87, 7.85, 18.3], [10.52, 6.0, 19.62], [12.86, 6.95, 20.97], [10.52, 7.9, 22.28], [8.76, 1.69, 16.57]]}, "run_times": ["search for forms and paths on the learned potential PET-MAD, 13 runs (108 to 129 atoms): 2 to 702 s each on 8 vCPUs (AMD EPYC, Intel Xeon).", "search for forms and paths on the learned potential PET-MAD (109 atoms): 2,580 s on 16 vCPUs (AMD EPYC).", "r²SCAN relaxations of forms, paths and saddles in the DFT code, in which at least one calculation stopped for want of memory, 29 runs: 342 to 1,378 s each on 8 vCPUs (AMD EPYC, Intel Xeon).", "r²SCAN relaxations of forms, paths and saddles in the DFT code, 29 runs (108 to 129 atoms): 320 to 3,237 s each on 16 vCPUs (AMD EPYC, Intel Xeon).", "r²SCAN single point, with a search for lower electronic states, in the DFT code, 6 runs (108 to 129 atoms): 52 to 65 s each on one H100.", "PBEsol stresses of the perfect crystal, for its lattice, in the DFT code (1 atoms): 38 s on 16 vCPUs (Intel Xeon).", "PBEsol single point, with a search for lower electronic states, in the DFT code, 11 runs (108 to 129 atoms): 18 to 38 s each on one H100.", "RPBE stresses of the perfect crystal, for its lattice, in the DFT code (1 atoms): 9 s on 16 vCPUs (Intel Xeon).", "RPBE single point, with a search for lower electronic states, in the DFT code, 11 runs (108 to 129 atoms): 19 to 54 s each on one H100.", "r²SCAN single point, with a search for lower electronic states, in the DFT code, 11 runs (109 atoms): 1,171 to 4,183 s each on 16 vCPUs (AMD EPYC, Intel Xeon, Intel Xeon 6975P-C)."]}